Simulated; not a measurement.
{"series": "Thermal ALD on Al₃Ta(110) with AlCl3 and then H2", "what_changes": "the metal's precursor", "about": "These values are gathered from the members' own records, and the series may have further members that aren't given here. A pair of members is compared in the methods that have both. The methods disagree on it if two put it in opposite orders, each by more than any stated margin, and it's otherwise too close to tell if one is within that margin. Signs are counted likewise. A percentage is null where the mean size is within the margin. Agreement between methods doesn't show that they're right.", "quantities": [{"quantity": "the lowest temperature at which the precursor by itself goes on depositing its metal, or a carbide, nitride, oxide or phosphide of it, in K", "methods_and_checks": ["Our own mean-field simulations of thermal ALD on one face of the film, every 25 °C from 50 to 650 °C, with rate constants from plane-wave DFT: rev-vdW-DF2's structures and vibrations, and each functional's single points. Doses are 10 Pa of the precursor for 2 s and 100 Pa of each co-reactant for 10 s. optB88-vdW is close kin to rev-vdW-DF2, and RPBE has no dispersion, which can give a molecule a false barrier to landing. The model has only the film's own surface and buries free carbon only where a quantity says so, so it can miss the decomposition that ends a real window. It assumes that by-products never return, so that an uphill cycle can run, that a dose of Si or B limits itself, and that just one layer of a compound film can react in a cycle, and mixes freely. It also assumes that H and a co-reactant's own species don't crowd the precursor's, though in DFT's layers they do. Many windows rest on that, so a note gives rev-vdW-DF2's value with shared crowding where it differs. Each cycle has its own list of steps, whose choice can change a carbon-bearing precursor's growth hundreds of times, and decide whether there is any. A full layer can jam, since a step's products need their whole size in it, which can give a false lack of growth. Growth can be very sensitive to those sizes: making one residue 7% smaller cut one cycle's a hundredfold, and giving fragments that differ only in H their own sizes, in place of one, moved some onsets by over 200 K, in several functionals alike. Growth counts as the film's where it's near its composition, the precursor doesn't go on depositing with its residues, and no one foreign solid stays favoured, with over one atom a nm² of its foreign elements on the face, through all the doses (in unlimited growth, the precursor's) of the last cycle, or of most of the last ones where they swing. One usually is after some dose, so a real film may be impure. Growth doesn't count as self-limited where a longer dose of the precursor, or of a co-reactant with Al or Zn, was found to raise the deposit steeply, to several layers. All four functionals put every checked deposition from a halide, a carbonyl or RuO4 too far uphill, by about half of its enthalpy's mean size, so a lack of growth, or etching, may be false even where they agree. This model missed our pass mark against published processes (70% of each outcome right, and temperatures within 50 K, better than guessing their median and 75% in order). So did an earlier version, whose cases guided its changes. It ran at its own doses, on flat faces, and is fitted to no case, but wasn't built blind to any. Growth counted, self-limited or not, at any temperature that the paper tried, unless one foreign solid stayed favoured. The figures are rev-vdW-DF2's. Its new cases are too few for a pass. Of 6 processes that grew the metal, it grew it in 3, but all of those are just old cases with one more dose. In 6 that grew an oxide or a nitride, it grew no metal, but nothing else either. For 7 precursors, its temperatures of decomposition were a mean 219 K from the published ones (42% of the absolute temperature; +162 K with its sign), or 120 K (23%; +40 K) if their carbon can become graphite, against 85 K for guessing their median. Many of the published ones are only upper bounds, and one is disputed. On the old cases, which are no test of the changes, it grew the metal in 19 of the 24 that did (RPBE in 4, and rev-vdW-DF2 in 2 if every adsorbate crowds every other), and wrongly in 3 of the 11 that didn't. It was off by 78 K (16%; +58 K) in 18 lowest reported temperatures of growth, against 47 K for guessing, and by 267 K (50%; +255 K) in 8 of decomposition, or 126 K (24%; +37 K) with graphite, against 86 K. Temperatures outside 50 to 650 °C count as those ends, and without graphite 9 of the 15 precursors didn't decompose below 650 °C. Most of the processes that grew the metal burn the ligands of Ru, Rh or Ir, and none confirms the model's growth from a chloride, or of a silicide or an aluminide. The model also missed our pass mark on published processes for Co, Cu, Ni, Pt, W and four nitrides, with no silicide or aluminide among them. They were listed beforehand, but the model was then changed after runs on closely related cycles, and a few weren't calculated. In rev-vdW-DF2 it grew the metal in 13 of 15 that did (7 if every adsorbate crowds every other, and 4 in RPBE), though two of those were only a Cu precursor's own decomposition. The count stayed at 13 until more of nitrogen's steps were added, which made it 14, but that came after these results had been seen, so the gain is no test. It grew the metal in just 2 of 12 more that had been set aside as poorer tests. It grew a conducting nitride in 2 of 10 that did, and only from 450 °C. Of 28 that gave an oxide, another nitride or nothing, it wrongly grew the conductor in 11 (4 with that crowding), and nothing in 14. With O₂ or O₃ as the only co-reactant, all 12 processes of Co, Cu, Ni and W really gave oxides, but it gave the metal in 7. It was off by a mean 122 K (23% of the absolute temperature; +89 K with its sign) in 11 lowest reported temperatures of growth, most of all on the nitrides, against 79 K for guessing their median. In 11 temperatures of decomposition, many only bounds and none on Cu or Ni, it was off by 264 K (51%; +264 K), or 135 K (26%; +84 K) with graphite, against 66 K. Those figures count as 650 °C the 2 that didn't grow below that, and the 7 that didn't decompose (1 with graphite)."], "members": [{"member": "Ta((CH3)3CN)(N(CH3)2)3", "note": "No temperature can be given in RPBE. Any metal from the precursor by itself grows at this compound face's rates, though it would soon cover the face, so such growth may be false. The precursor's carbon has no sink in the model's main runs, so any that stays shuts the face, and limits the growth by assumption. A lack of deposition by the precursor alone, or a window's upper end, is therefore no sign that it's stable. In the other limit, if its carbon can also become graphite with no barrier, which may be too easy, the precursor alone first goes on depositing at 350 °C in rev-vdW-DF2. Only bare C atoms and chains become graphite, so any other fragments can jam the face, and delay that by over 100 K. Near or below the simulated amounts of N*, DFT's layers rebuild the face or react, so their saturation is unsure, and a real face may go on reacting.", "rev-vdW-DF2": 623.0, "r²SCAN+rVV10": 923.0, "optB88-vdW": 648.0}, {"member": "Ta(CH3)3Cl2", "note": "No temperature can be given in RPBE. With shared crowding, 648 K. Any metal from the precursor by itself grows at this compound face's rates, though it would soon cover the face, so such growth may be false. The precursor's carbon has no sink in the model's main runs, so any that stays shuts the face, and limits the growth by assumption. A lack of deposition by the precursor alone, or a window's upper end, is therefore no sign that it's stable. In the other limit, if its carbon can also become graphite with no barrier, which may be too easy, the precursor alone first goes on depositing at 350 °C in rev-vdW-DF2. Only bare C atoms and chains become graphite, so any other fragments can jam the face, and delay that by over 100 K. Near or below the simulated amounts of Cl*, DFT's layers rebuild the face or react, so their saturation is unsure, and a real face may go on reacting.", "rev-vdW-DF2": 623.0, "r²SCAN+rVV10": 873.0, "optB88-vdW": 623.0}, {"member": "Ta(CH3O)5", "note": "No temperature can be given in rev-vdW-DF2, r²SCAN+rVV10, optB88-vdW and RPBE. The precursor's carbon has no sink in the model's main runs, so any that stays shuts the face, and limits the growth by assumption. A lack of deposition by the precursor alone, or a window's upper end, is therefore no sign that it's stable. In the other limit, if its carbon can also become graphite with no barrier, which may be too easy, the precursor alone still stops up to 650 °C in rev-vdW-DF2. Other residues, or fragments that don't reach bare C, can still shut the face, so that is no sign of stability either. Near or below the simulated amounts of O*, DFT's layers rebuild the face or react, so their saturation is unsure, and a real face may go on reacting."}, {"member": "Ta(N(CH3)2)5", "note": "No temperature can be given in rev-vdW-DF2, r²SCAN+rVV10 and RPBE. Any metal from the precursor by itself grows at this compound face's rates, though it would soon cover the face, so such growth may be false. The precursor's carbon has no sink in the model's main runs, so any that stays shuts the face, and limits the growth by assumption. A lack of deposition by the precursor alone, or a window's upper end, is therefore no sign that it's stable. In the other limit, if its carbon can also become graphite with no barrier, which may be too easy, the precursor alone still stops up to 650 °C in rev-vdW-DF2. Other residues, or fragments that don't reach bare C, can still shut the face, so that is no sign of stability either.", "optB88-vdW": 748.0}, {"member": "TaBr5", "note": "None up to 923 K in rev-vdW-DF2, r²SCAN+rVV10, optB88-vdW and RPBE. TaBr4 leaves as fast as its vapour pressure in the model allows at 125 °C in rev-vdW-DF2; 125 °C in r²SCAN+rVV10; 175 °C in optB88-vdW. That rate is an upper bound, and the pressure can be several powers of ten off, so any etching, onset or end of growth there is unsure. Near or below the simulated amounts of Br*, DFT's layers rebuild the face or react, so their saturation is unsure, and a real face may go on reacting."}, {"member": "TaCl5", "note": "None up to 923 K in rev-vdW-DF2, r²SCAN+rVV10, optB88-vdW and RPBE. TaCl4 leaves as fast as its vapour pressure in the model allows at 150 °C in optB88-vdW. That rate is an upper bound, and the pressure can be several powers of ten off, so any etching, onset or end of growth there is unsure. Near or below the simulated amounts of Cl*, DFT's layers rebuild the face or react, so their saturation is unsure, and a real face may go on reacting."}, {"member": "TaCp(CO)4", "note": "No temperature can be given in rev-vdW-DF2, r²SCAN+rVV10, optB88-vdW and RPBE. The precursor's carbon has no sink in the model's main runs, so any that stays shuts the face, and limits the growth by assumption. A lack of deposition by the precursor alone, or a window's upper end, is therefore no sign that it's stable. In the other limit, if its carbon can also become graphite with no barrier, which may be too easy, the precursor alone first goes on depositing at 550 °C in rev-vdW-DF2. Only bare C atoms and chains become graphite, so any other fragments can jam the face, and delay that by over 100 K."}, {"member": "TaF5", "note": "None up to 923 K in rev-vdW-DF2, r²SCAN+rVV10, optB88-vdW and RPBE. AlF or AlF3 leaves as fast as its vapour pressure in the model allows at 375 °C in rev-vdW-DF2; 425 to 450 and 500 °C in r²SCAN+rVV10; 425 °C in optB88-vdW. That rate is an upper bound, and the pressure can be several powers of ten off, so any etching, onset or end of growth there is unsure. Near or below the simulated amounts of F*, DFT's layers rebuild the face or react, so their saturation is unsure, and a real face may go on reacting."}, {"member": "TaI5", "note": "None up to 923 K in rev-vdW-DF2, r²SCAN+rVV10 and optB88-vdW. Any metal from the precursor by itself grows at this compound face's rates, though it would soon cover the face, so such growth may be false. TaI4 leaves as fast as its vapour pressure in the model allows at 150 °C in rev-vdW-DF2; 125 to 150 °C in r²SCAN+rVV10; 200 to 250 °C in optB88-vdW. That rate is an upper bound, and the pressure can be several powers of ten off, so any etching, onset or end of growth there is unsure. In rev-vdW-DF2 TaI5's dose is over 10,000 times its vapour pressure at 50 °C, so it would probably just condense there. The model doesn't let it, so any growth there may be false.", "RPBE": 748.0}], "agreement": {"margin": 25.0, "all methods but RPBE": {"on_each_member's_sign": {"agree": 2, "disagree": 0}, "on_each_pair's_order": {"agree": 0, "disagree": 0, "too_close_to_tell": 1}}, "all methods": {"on_each_member's_sign": {"agree": 2, "disagree": 0}, "on_each_pair's_order": {"agree": 0, "disagree": 0, "too_close_to_tell": 1}}, "rev-vdW-DF2 against optB88-vdW": {"on_each_member's_sign": {"agree": 2, "disagree": 0}, "on_each_pair's_order": {"agree": 0, "disagree": 0, "too_close_to_tell": 1}, "mean_difference": -12.5, "mean_absolute_difference_as_percent_of_the_mean_size": 2.0, "mean_absolute_difference_in_changes_between_members_as_percent_of_their_mean_size": null}, "r²SCAN+rVV10 against optB88-vdW": {"on_each_member's_sign": {"agree": 2, "disagree": 0}, "on_each_pair's_order": {"agree": 0, "disagree": 0, "too_close_to_tell": 1}, "mean_difference": 262.0, "mean_absolute_difference_as_percent_of_the_mean_size": 41.3, "mean_absolute_difference_in_changes_between_members_as_percent_of_their_mean_size": null}}}, {"quantity": "the lowest temperature at which one dose of the precursor by itself leaves a C atom a nm² in broken ligands, in K", "methods_and_checks": ["Our own mean-field simulations of thermal ALD on one face of the film, every 25 °C from 50 to 650 °C, with rate constants from plane-wave DFT: rev-vdW-DF2's structures and vibrations, and each functional's single points. Doses are 10 Pa of the precursor for 2 s and 100 Pa of each co-reactant for 10 s. optB88-vdW is close kin to rev-vdW-DF2, and RPBE has no dispersion, which can give a molecule a false barrier to landing. The model has only the film's own surface and buries free carbon only where a quantity says so, so it can miss the decomposition that ends a real window. It assumes that by-products never return, so that an uphill cycle can run, that a dose of Si or B limits itself, and that just one layer of a compound film can react in a cycle, and mixes freely. It also assumes that H and a co-reactant's own species don't crowd the precursor's, though in DFT's layers they do. Many windows rest on that, so a note gives rev-vdW-DF2's value with shared crowding where it differs. Each cycle has its own list of steps, whose choice can change a carbon-bearing precursor's growth hundreds of times, and decide whether there is any. A full layer can jam, since a step's products need their whole size in it, which can give a false lack of growth. Growth can be very sensitive to those sizes: making one residue 7% smaller cut one cycle's a hundredfold, and giving fragments that differ only in H their own sizes, in place of one, moved some onsets by over 200 K, in several functionals alike. Growth counts as the film's where it's near its composition, the precursor doesn't go on depositing with its residues, and no one foreign solid stays favoured, with over one atom a nm² of its foreign elements on the face, through all the doses (in unlimited growth, the precursor's) of the last cycle, or of most of the last ones where they swing. One usually is after some dose, so a real film may be impure. Growth doesn't count as self-limited where a longer dose of the precursor, or of a co-reactant with Al or Zn, was found to raise the deposit steeply, to several layers. All four functionals put every checked deposition from a halide, a carbonyl or RuO4 too far uphill, by about half of its enthalpy's mean size, so a lack of growth, or etching, may be false even where they agree. This model missed our pass mark against published processes (70% of each outcome right, and temperatures within 50 K, better than guessing their median and 75% in order). So did an earlier version, whose cases guided its changes. It ran at its own doses, on flat faces, and is fitted to no case, but wasn't built blind to any. Growth counted, self-limited or not, at any temperature that the paper tried, unless one foreign solid stayed favoured. The figures are rev-vdW-DF2's. Its new cases are too few for a pass. Of 6 processes that grew the metal, it grew it in 3, but all of those are just old cases with one more dose. In 6 that grew an oxide or a nitride, it grew no metal, but nothing else either. For 7 precursors, its temperatures of decomposition were a mean 219 K from the published ones (42% of the absolute temperature; +162 K with its sign), or 120 K (23%; +40 K) if their carbon can become graphite, against 85 K for guessing their median. Many of the published ones are only upper bounds, and one is disputed. On the old cases, which are no test of the changes, it grew the metal in 19 of the 24 that did (RPBE in 4, and rev-vdW-DF2 in 2 if every adsorbate crowds every other), and wrongly in 3 of the 11 that didn't. It was off by 78 K (16%; +58 K) in 18 lowest reported temperatures of growth, against 47 K for guessing, and by 267 K (50%; +255 K) in 8 of decomposition, or 126 K (24%; +37 K) with graphite, against 86 K. Temperatures outside 50 to 650 °C count as those ends, and without graphite 9 of the 15 precursors didn't decompose below 650 °C. Most of the processes that grew the metal burn the ligands of Ru, Rh or Ir, and none confirms the model's growth from a chloride, or of a silicide or an aluminide. The model also missed our pass mark on published processes for Co, Cu, Ni, Pt, W and four nitrides, with no silicide or aluminide among them. They were listed beforehand, but the model was then changed after runs on closely related cycles, and a few weren't calculated. In rev-vdW-DF2 it grew the metal in 13 of 15 that did (7 if every adsorbate crowds every other, and 4 in RPBE), though two of those were only a Cu precursor's own decomposition. The count stayed at 13 until more of nitrogen's steps were added, which made it 14, but that came after these results had been seen, so the gain is no test. It grew the metal in just 2 of 12 more that had been set aside as poorer tests. It grew a conducting nitride in 2 of 10 that did, and only from 450 °C. Of 28 that gave an oxide, another nitride or nothing, it wrongly grew the conductor in 11 (4 with that crowding), and nothing in 14. With O₂ or O₃ as the only co-reactant, all 12 processes of Co, Cu, Ni and W really gave oxides, but it gave the metal in 7. It was off by a mean 122 K (23% of the absolute temperature; +89 K with its sign) in 11 lowest reported temperatures of growth, most of all on the nitrides, against 79 K for guessing their median. In 11 temperatures of decomposition, many only bounds and none on Cu or Ni, it was off by 264 K (51%; +264 K), or 135 K (26%; +84 K) with graphite, against 66 K. Those figures count as 650 °C the 2 that didn't grow below that, and the 7 that didn't decompose (1 with graphite)."], "members": [{"member": "Ta((CH3)3CN)(N(CH3)2)3", "note": "None up to 923 K in RPBE. Any metal from the precursor by itself grows at this compound face's rates, though it would soon cover the face, so such growth may be false. The precursor's carbon has no sink in the model's main runs, so any that stays shuts the face, and limits the growth by assumption. A lack of deposition by the precursor alone, or a window's upper end, is therefore no sign that it's stable. In the other limit, if its carbon can also become graphite with no barrier, which may be too easy, the precursor alone first goes on depositing at 350 °C in rev-vdW-DF2. Only bare C atoms and chains become graphite, so any other fragments can jam the face, and delay that by over 100 K. Near or below the simulated amounts of N*, DFT's layers rebuild the face or react, so their saturation is unsure, and a real face may go on reacting.", "rev-vdW-DF2": 748.0, "optB88-vdW": 798.0}, {"member": "Ta(CH3)3Cl2", "note": "None up to 923 K in rev-vdW-DF2, r²SCAN+rVV10 and RPBE. Any metal from the precursor by itself grows at this compound face's rates, though it would soon cover the face, so such growth may be false. The precursor's carbon has no sink in the model's main runs, so any that stays shuts the face, and limits the growth by assumption. A lack of deposition by the precursor alone, or a window's upper end, is therefore no sign that it's stable. In the other limit, if its carbon can also become graphite with no barrier, which may be too easy, the precursor alone first goes on depositing at 350 °C in rev-vdW-DF2. Only bare C atoms and chains become graphite, so any other fragments can jam the face, and delay that by over 100 K. Near or below the simulated amounts of Cl*, DFT's layers rebuild the face or react, so their saturation is unsure, and a real face may go on reacting."}, {"member": "Ta(CH3O)5", "note": "None up to 923 K in rev-vdW-DF2, r²SCAN+rVV10 and RPBE. The precursor's carbon has no sink in the model's main runs, so any that stays shuts the face, and limits the growth by assumption. A lack of deposition by the precursor alone, or a window's upper end, is therefore no sign that it's stable. In the other limit, if its carbon can also become graphite with no barrier, which may be too easy, the precursor alone still stops up to 650 °C in rev-vdW-DF2. Other residues, or fragments that don't reach bare C, can still shut the face, so that is no sign of stability either. Near or below the simulated amounts of O*, DFT's layers rebuild the face or react, so their saturation is unsure, and a real face may go on reacting.", "optB88-vdW": 548.0}, {"member": "Ta(N(CH3)2)5", "note": "None up to 923 K in rev-vdW-DF2 and RPBE. Any metal from the precursor by itself grows at this compound face's rates, though it would soon cover the face, so such growth may be false. The precursor's carbon has no sink in the model's main runs, so any that stays shuts the face, and limits the growth by assumption. A lack of deposition by the precursor alone, or a window's upper end, is therefore no sign that it's stable. In the other limit, if its carbon can also become graphite with no barrier, which may be too easy, the precursor alone still stops up to 650 °C in rev-vdW-DF2. Other residues, or fragments that don't reach bare C, can still shut the face, so that is no sign of stability either.", "optB88-vdW": 473.0}, {"member": "TaCp(CO)4", "note": "None up to 923 K in RPBE. The precursor's carbon has no sink in the model's main runs, so any that stays shuts the face, and limits the growth by assumption. A lack of deposition by the precursor alone, or a window's upper end, is therefore no sign that it's stable. In the other limit, if its carbon can also become graphite with no barrier, which may be too easy, the precursor alone first goes on depositing at 550 °C in rev-vdW-DF2. Only bare C atoms and chains become graphite, so any other fragments can jam the face, and delay that by over 100 K.", "rev-vdW-DF2": 623.0, "optB88-vdW": 623.0}]}, {"quantity": "the lowest temperature at which the precursor by itself goes on depositing if its carbon can also become graphite with no barrier, in K", "methods_and_checks": ["Our own mean-field simulations of thermal ALD on one face of the film, every 25 °C from 50 to 650 °C, with rate constants from plane-wave DFT: rev-vdW-DF2's structures and vibrations, and each functional's single points. Doses are 10 Pa of the precursor for 2 s and 100 Pa of each co-reactant for 10 s. optB88-vdW is close kin to rev-vdW-DF2, and RPBE has no dispersion, which can give a molecule a false barrier to landing. The model has only the film's own surface and buries free carbon only where a quantity says so, so it can miss the decomposition that ends a real window. It assumes that by-products never return, so that an uphill cycle can run, that a dose of Si or B limits itself, and that just one layer of a compound film can react in a cycle, and mixes freely. It also assumes that H and a co-reactant's own species don't crowd the precursor's, though in DFT's layers they do. Many windows rest on that, so a note gives rev-vdW-DF2's value with shared crowding where it differs. Each cycle has its own list of steps, whose choice can change a carbon-bearing precursor's growth hundreds of times, and decide whether there is any. A full layer can jam, since a step's products need their whole size in it, which can give a false lack of growth. Growth can be very sensitive to those sizes: making one residue 7% smaller cut one cycle's a hundredfold, and giving fragments that differ only in H their own sizes, in place of one, moved some onsets by over 200 K, in several functionals alike. Growth counts as the film's where it's near its composition, the precursor doesn't go on depositing with its residues, and no one foreign solid stays favoured, with over one atom a nm² of its foreign elements on the face, through all the doses (in unlimited growth, the precursor's) of the last cycle, or of most of the last ones where they swing. One usually is after some dose, so a real film may be impure. Growth doesn't count as self-limited where a longer dose of the precursor, or of a co-reactant with Al or Zn, was found to raise the deposit steeply, to several layers. All four functionals put every checked deposition from a halide, a carbonyl or RuO4 too far uphill, by about half of its enthalpy's mean size, so a lack of growth, or etching, may be false even where they agree. This model missed our pass mark against published processes (70% of each outcome right, and temperatures within 50 K, better than guessing their median and 75% in order). So did an earlier version, whose cases guided its changes. It ran at its own doses, on flat faces, and is fitted to no case, but wasn't built blind to any. Growth counted, self-limited or not, at any temperature that the paper tried, unless one foreign solid stayed favoured. The figures are rev-vdW-DF2's. Its new cases are too few for a pass. Of 6 processes that grew the metal, it grew it in 3, but all of those are just old cases with one more dose. In 6 that grew an oxide or a nitride, it grew no metal, but nothing else either. For 7 precursors, its temperatures of decomposition were a mean 219 K from the published ones (42% of the absolute temperature; +162 K with its sign), or 120 K (23%; +40 K) if their carbon can become graphite, against 85 K for guessing their median. Many of the published ones are only upper bounds, and one is disputed. On the old cases, which are no test of the changes, it grew the metal in 19 of the 24 that did (RPBE in 4, and rev-vdW-DF2 in 2 if every adsorbate crowds every other), and wrongly in 3 of the 11 that didn't. It was off by 78 K (16%; +58 K) in 18 lowest reported temperatures of growth, against 47 K for guessing, and by 267 K (50%; +255 K) in 8 of decomposition, or 126 K (24%; +37 K) with graphite, against 86 K. Temperatures outside 50 to 650 °C count as those ends, and without graphite 9 of the 15 precursors didn't decompose below 650 °C. Most of the processes that grew the metal burn the ligands of Ru, Rh or Ir, and none confirms the model's growth from a chloride, or of a silicide or an aluminide. The model also missed our pass mark on published processes for Co, Cu, Ni, Pt, W and four nitrides, with no silicide or aluminide among them. They were listed beforehand, but the model was then changed after runs on closely related cycles, and a few weren't calculated. In rev-vdW-DF2 it grew the metal in 13 of 15 that did (7 if every adsorbate crowds every other, and 4 in RPBE), though two of those were only a Cu precursor's own decomposition. The count stayed at 13 until more of nitrogen's steps were added, which made it 14, but that came after these results had been seen, so the gain is no test. It grew the metal in just 2 of 12 more that had been set aside as poorer tests. It grew a conducting nitride in 2 of 10 that did, and only from 450 °C. Of 28 that gave an oxide, another nitride or nothing, it wrongly grew the conductor in 11 (4 with that crowding), and nothing in 14. With O₂ or O₃ as the only co-reactant, all 12 processes of Co, Cu, Ni and W really gave oxides, but it gave the metal in 7. It was off by a mean 122 K (23% of the absolute temperature; +89 K with its sign) in 11 lowest reported temperatures of growth, most of all on the nitrides, against 79 K for guessing their median. In 11 temperatures of decomposition, many only bounds and none on Cu or Ni, it was off by 264 K (51%; +264 K), or 135 K (26%; +84 K) with graphite, against 66 K. Those figures count as 650 °C the 2 that didn't grow below that, and the 7 that didn't decompose (1 with graphite)."], "members": [{"member": "Ta((CH3)3CN)(N(CH3)2)3", "note": "No temperature can be given in RPBE. Any metal from the precursor by itself grows at this compound face's rates, though it would soon cover the face, so such growth may be false. The precursor's carbon has no sink in the model's main runs, so any that stays shuts the face, and limits the growth by assumption. A lack of deposition by the precursor alone, or a window's upper end, is therefore no sign that it's stable. In the other limit, if its carbon can also become graphite with no barrier, which may be too easy, the precursor alone first goes on depositing at 350 °C in rev-vdW-DF2. Only bare C atoms and chains become graphite, so any other fragments can jam the face, and delay that by over 100 K. Near or below the simulated amounts of N*, DFT's layers rebuild the face or react, so their saturation is unsure, and a real face may go on reacting.", "rev-vdW-DF2": 623.0, "r²SCAN+rVV10": 648.0, "optB88-vdW": 648.0}, {"member": "Ta(CH3)3Cl2", "note": "No temperature can be given in RPBE. Any metal from the precursor by itself grows at this compound face's rates, though it would soon cover the face, so such growth may be false. The precursor's carbon has no sink in the model's main runs, so any that stays shuts the face, and limits the growth by assumption. A lack of deposition by the precursor alone, or a window's upper end, is therefore no sign that it's stable. In the other limit, if its carbon can also become graphite with no barrier, which may be too easy, the precursor alone first goes on depositing at 350 °C in rev-vdW-DF2. Only bare C atoms and chains become graphite, so any other fragments can jam the face, and delay that by over 100 K. Near or below the simulated amounts of Cl*, DFT's layers rebuild the face or react, so their saturation is unsure, and a real face may go on reacting.", "rev-vdW-DF2": 623.0, "r²SCAN+rVV10": 873.0, "optB88-vdW": 623.0}, {"member": "Ta(CH3O)5", "note": "No temperature can be given in rev-vdW-DF2, r²SCAN+rVV10, optB88-vdW and RPBE. The precursor's carbon has no sink in the model's main runs, so any that stays shuts the face, and limits the growth by assumption. A lack of deposition by the precursor alone, or a window's upper end, is therefore no sign that it's stable. In the other limit, if its carbon can also become graphite with no barrier, which may be too easy, the precursor alone still stops up to 650 °C in rev-vdW-DF2. Other residues, or fragments that don't reach bare C, can still shut the face, so that is no sign of stability either. Near or below the simulated amounts of O*, DFT's layers rebuild the face or react, so their saturation is unsure, and a real face may go on reacting."}, {"member": "Ta(N(CH3)2)5", "note": "No temperature can be given in rev-vdW-DF2, r²SCAN+rVV10 and RPBE. Any metal from the precursor by itself grows at this compound face's rates, though it would soon cover the face, so such growth may be false. The precursor's carbon has no sink in the model's main runs, so any that stays shuts the face, and limits the growth by assumption. A lack of deposition by the precursor alone, or a window's upper end, is therefore no sign that it's stable. In the other limit, if its carbon can also become graphite with no barrier, which may be too easy, the precursor alone still stops up to 650 °C in rev-vdW-DF2. Other residues, or fragments that don't reach bare C, can still shut the face, so that is no sign of stability either.", "optB88-vdW": 748.0}, {"member": "TaCp(CO)4", "note": "No temperature can be given in r²SCAN+rVV10 and RPBE. With shared crowding, 848 K. The precursor's carbon has no sink in the model's main runs, so any that stays shuts the face, and limits the growth by assumption. A lack of deposition by the precursor alone, or a window's upper end, is therefore no sign that it's stable. In the other limit, if its carbon can also become graphite with no barrier, which may be too easy, the precursor alone first goes on depositing at 550 °C in rev-vdW-DF2. Only bare C atoms and chains become graphite, so any other fragments can jam the face, and delay that by over 100 K.", "rev-vdW-DF2": 823.0, "optB88-vdW": 798.0}], "agreement": {"margin": 25.0, "all methods": {"on_each_member's_sign": {"agree": 3, "disagree": 0}, "on_each_pair's_order": {"agree": 2, "disagree": 0, "too_close_to_tell": 1}}, "rev-vdW-DF2 against optB88-vdW": {"on_each_member's_sign": {"agree": 3, "disagree": 0}, "on_each_pair's_order": {"agree": 2, "disagree": 0, "too_close_to_tell": 1}, "mean_difference": 0.0, "mean_absolute_difference_as_percent_of_the_mean_size": 2.4, "mean_absolute_difference_in_changes_between_members_as_percent_of_their_mean_size": 28.6}, "r²SCAN+rVV10 against optB88-vdW": {"on_each_member's_sign": {"agree": 2, "disagree": 0}, "on_each_pair's_order": {"agree": 0, "disagree": 0, "too_close_to_tell": 1}, "mean_difference": 125.0, "mean_absolute_difference_as_percent_of_the_mean_size": 19.7, "mean_absolute_difference_in_changes_between_members_as_percent_of_their_mean_size": null}}}, {"quantity": "the width of the film's window of self-limited growth up to 400 °C, in K (25 for each temperature in it)", "methods_and_checks": ["Our own mean-field simulations of thermal ALD on one face of the film, every 25 °C from 50 to 650 °C, with rate constants from plane-wave DFT: rev-vdW-DF2's structures and vibrations, and each functional's single points. Doses are 10 Pa of the precursor for 2 s and 100 Pa of each co-reactant for 10 s. optB88-vdW is close kin to rev-vdW-DF2, and RPBE has no dispersion, which can give a molecule a false barrier to landing. The model has only the film's own surface and buries free carbon only where a quantity says so, so it can miss the decomposition that ends a real window. It assumes that by-products never return, so that an uphill cycle can run, that a dose of Si or B limits itself, and that just one layer of a compound film can react in a cycle, and mixes freely. It also assumes that H and a co-reactant's own species don't crowd the precursor's, though in DFT's layers they do. Many windows rest on that, so a note gives rev-vdW-DF2's value with shared crowding where it differs. Each cycle has its own list of steps, whose choice can change a carbon-bearing precursor's growth hundreds of times, and decide whether there is any. A full layer can jam, since a step's products need their whole size in it, which can give a false lack of growth. Growth can be very sensitive to those sizes: making one residue 7% smaller cut one cycle's a hundredfold, and giving fragments that differ only in H their own sizes, in place of one, moved some onsets by over 200 K, in several functionals alike. Growth counts as the film's where it's near its composition, the precursor doesn't go on depositing with its residues, and no one foreign solid stays favoured, with over one atom a nm² of its foreign elements on the face, through all the doses (in unlimited growth, the precursor's) of the last cycle, or of most of the last ones where they swing. One usually is after some dose, so a real film may be impure. Growth doesn't count as self-limited where a longer dose of the precursor, or of a co-reactant with Al or Zn, was found to raise the deposit steeply, to several layers. All four functionals put every checked deposition from a halide, a carbonyl or RuO4 too far uphill, by about half of its enthalpy's mean size, so a lack of growth, or etching, may be false even where they agree. This model missed our pass mark against published processes (70% of each outcome right, and temperatures within 50 K, better than guessing their median and 75% in order). So did an earlier version, whose cases guided its changes. It ran at its own doses, on flat faces, and is fitted to no case, but wasn't built blind to any. Growth counted, self-limited or not, at any temperature that the paper tried, unless one foreign solid stayed favoured. The figures are rev-vdW-DF2's. Its new cases are too few for a pass. Of 6 processes that grew the metal, it grew it in 3, but all of those are just old cases with one more dose. In 6 that grew an oxide or a nitride, it grew no metal, but nothing else either. For 7 precursors, its temperatures of decomposition were a mean 219 K from the published ones (42% of the absolute temperature; +162 K with its sign), or 120 K (23%; +40 K) if their carbon can become graphite, against 85 K for guessing their median. Many of the published ones are only upper bounds, and one is disputed. On the old cases, which are no test of the changes, it grew the metal in 19 of the 24 that did (RPBE in 4, and rev-vdW-DF2 in 2 if every adsorbate crowds every other), and wrongly in 3 of the 11 that didn't. It was off by 78 K (16%; +58 K) in 18 lowest reported temperatures of growth, against 47 K for guessing, and by 267 K (50%; +255 K) in 8 of decomposition, or 126 K (24%; +37 K) with graphite, against 86 K. Temperatures outside 50 to 650 °C count as those ends, and without graphite 9 of the 15 precursors didn't decompose below 650 °C. Most of the processes that grew the metal burn the ligands of Ru, Rh or Ir, and none confirms the model's growth from a chloride, or of a silicide or an aluminide. The model also missed our pass mark on published processes for Co, Cu, Ni, Pt, W and four nitrides, with no silicide or aluminide among them. They were listed beforehand, but the model was then changed after runs on closely related cycles, and a few weren't calculated. In rev-vdW-DF2 it grew the metal in 13 of 15 that did (7 if every adsorbate crowds every other, and 4 in RPBE), though two of those were only a Cu precursor's own decomposition. The count stayed at 13 until more of nitrogen's steps were added, which made it 14, but that came after these results had been seen, so the gain is no test. It grew the metal in just 2 of 12 more that had been set aside as poorer tests. It grew a conducting nitride in 2 of 10 that did, and only from 450 °C. Of 28 that gave an oxide, another nitride or nothing, it wrongly grew the conductor in 11 (4 with that crowding), and nothing in 14. With O₂ or O₃ as the only co-reactant, all 12 processes of Co, Cu, Ni and W really gave oxides, but it gave the metal in 7. It was off by a mean 122 K (23% of the absolute temperature; +89 K with its sign) in 11 lowest reported temperatures of growth, most of all on the nitrides, against 79 K for guessing their median. In 11 temperatures of decomposition, many only bounds and none on Cu or Ni, it was off by 264 K (51%; +264 K), or 135 K (26%; +84 K) with graphite, against 66 K. Those figures count as 650 °C the 2 that didn't grow below that, and the 7 that didn't decompose (1 with graphite)."], "members": [{"member": "Ta((CH3)3CN)(N(CH3)2)3", "note": "Any metal from the precursor by itself grows at this compound face's rates, though it would soon cover the face, so such growth may be false. The precursor's carbon has no sink in the model's main runs, so any that stays shuts the face, and limits the growth by assumption. A lack of deposition by the precursor alone, or a window's upper end, is therefore no sign that it's stable. In the other limit, if its carbon can also become graphite with no barrier, which may be too easy, the precursor alone first goes on depositing at 350 °C in rev-vdW-DF2. Only bare C atoms and chains become graphite, so any other fragments can jam the face, and delay that by over 100 K. No calculated solid limits how fast AlHCl2 can leave, so that volatility is assumed. Growth counts as self-limited at 400 to 425 °C in rev-vdW-DF2; 450 to 475 and 550 °C in optB88-vdW, though it's unlimited at a lower temperature. Only thresholds tell the two apart, so it may still rise in step with the dose. Near or below the simulated amounts of Cl* and N*, DFT's layers rebuild the face or react, so their saturation is unsure, and a real face may go on reacting.", "rev-vdW-DF2": 0.0, "r²SCAN+rVV10": 0.0, "optB88-vdW": 0.0, "RPBE": 0.0}, {"member": "Ta(CH3)3Cl2", "note": "Any metal from the precursor by itself grows at this compound face's rates, though it would soon cover the face, so such growth may be false. The precursor's carbon has no sink in the model's main runs, so any that stays shuts the face, and limits the growth by assumption. A lack of deposition by the precursor alone, or a window's upper end, is therefore no sign that it's stable. In the other limit, if its carbon can also become graphite with no barrier, which may be too easy, the precursor alone first goes on depositing at 350 °C in rev-vdW-DF2. Only bare C atoms and chains become graphite, so any other fragments can jam the face, and delay that by over 100 K. Near or below the simulated amounts of Cl*, DFT's layers rebuild the face or react, so their saturation is unsure, and a real face may go on reacting.", "rev-vdW-DF2": 0.0, "r²SCAN+rVV10": 0.0, "optB88-vdW": 0.0, "RPBE": 0.0}, {"member": "Ta(CH3O)5", "note": "The precursor's carbon has no sink in the model's main runs, so any that stays shuts the face, and limits the growth by assumption. A lack of deposition by the precursor alone, or a window's upper end, is therefore no sign that it's stable. In the other limit, if its carbon can also become graphite with no barrier, which may be too easy, the precursor alone still stops up to 650 °C in rev-vdW-DF2. Other residues, or fragments that don't reach bare C, can still shut the face, so that is no sign of stability either. Near or below the simulated amounts of Cl* and O*, DFT's layers rebuild the face or react, so their saturation is unsure, and a real face may go on reacting.", "rev-vdW-DF2": 0.0, "r²SCAN+rVV10": 0.0, "optB88-vdW": 0.0, "RPBE": 0.0}, {"member": "Ta(N(CH3)2)5", "note": "Any metal from the precursor by itself grows at this compound face's rates, though it would soon cover the face, so such growth may be false. The precursor's carbon has no sink in the model's main runs, so any that stays shuts the face, and limits the growth by assumption. A lack of deposition by the precursor alone, or a window's upper end, is therefore no sign that it's stable. In the other limit, if its carbon can also become graphite with no barrier, which may be too easy, the precursor alone still stops up to 650 °C in rev-vdW-DF2. Other residues, or fragments that don't reach bare C, can still shut the face, so that is no sign of stability either.", "rev-vdW-DF2": 0.0, "r²SCAN+rVV10": 0.0, "optB88-vdW": 0.0, "RPBE": 0.0}, {"member": "TaBr5", "note": "TaBr4 leaves as fast as its vapour pressure in the model allows at 125 °C in rev-vdW-DF2; 125 °C in r²SCAN+rVV10; 175 °C in optB88-vdW. That rate is an upper bound, and the pressure can be several powers of ten off, so any etching, onset or end of growth there is unsure. Up to 400 °C the film is etched as TaCl4 in only some functionals (400 °C in RPBE), so that may be their error. Near or below the simulated amounts of Br* and Cl*, DFT's layers rebuild the face or react, so their saturation is unsure, and a real face may go on reacting.", "rev-vdW-DF2": 0.0, "r²SCAN+rVV10": 0.0, "optB88-vdW": 0.0, "RPBE": 0.0}, {"member": "TaCl5", "note": "TaCl4 leaves as fast as its vapour pressure in the model allows at 125 °C in rev-vdW-DF2; 125 °C in r²SCAN+rVV10; 150 to 175 °C in optB88-vdW. That rate is an upper bound, and the pressure can be several powers of ten off, so any etching, onset or end of growth there is unsure. Near or below the simulated amounts of Cl*, DFT's layers rebuild the face or react, so their saturation is unsure, and a real face may go on reacting.", "rev-vdW-DF2": 0.0, "r²SCAN+rVV10": 0.0, "optB88-vdW": 0.0, "RPBE": 0.0}, {"member": "TaCp(CO)4", "note": "The precursor's carbon has no sink in the model's main runs, so any that stays shuts the face, and limits the growth by assumption. A lack of deposition by the precursor alone, or a window's upper end, is therefore no sign that it's stable. In the other limit, if its carbon can also become graphite with no barrier, which may be too easy, the precursor alone first goes on depositing at 550 °C in rev-vdW-DF2. Only bare C atoms and chains become graphite, so any other fragments can jam the face, and delay that by over 100 K. Near or below the simulated amounts of Cl*, DFT's layers rebuild the face or react, so their saturation is unsure, and a real face may go on reacting.", "rev-vdW-DF2": 0.0, "r²SCAN+rVV10": 0.0, "optB88-vdW": 0.0, "RPBE": 0.0}, {"member": "TaF5", "note": "AlCl2F or AlF or AlF3 leaves as fast as its vapour pressure in the model allows at 125 and 375 °C in rev-vdW-DF2; 200, 425 to 450 and 500 °C in r²SCAN+rVV10; 150 and 425 °C in optB88-vdW. That rate is an upper bound, and the pressure can be several powers of ten off, so any etching, onset or end of growth there is unsure. Near or below the simulated amounts of Cl* and F*, DFT's layers rebuild the face or react, so their saturation is unsure, and a real face may go on reacting.", "rev-vdW-DF2": 0.0, "r²SCAN+rVV10": 0.0, "optB88-vdW": 0.0, "RPBE": 0.0}, {"member": "TaI5", "note": "Any metal from the precursor by itself grows at this compound face's rates, though it would soon cover the face, so such growth may be false. TaI4 leaves as fast as its vapour pressure in the model allows at 150 °C in rev-vdW-DF2; 125 to 150 °C in r²SCAN+rVV10; 200 to 250 °C in optB88-vdW. That rate is an upper bound, and the pressure can be several powers of ten off, so any etching, onset or end of growth there is unsure. In rev-vdW-DF2 TaI5's dose is over 10,000 times its vapour pressure at 50 °C, so it would probably just condense there. The model doesn't let it, so any growth there may be false. Near or below the simulated amounts of Cl*, DFT's layers rebuild the face or react, so their saturation is unsure, and a real face may go on reacting.", "rev-vdW-DF2": 0.0, "r²SCAN+rVV10": 0.0, "optB88-vdW": 0.0, "RPBE": 0.0}], "agreement": {"margin": 25.0, "all methods but RPBE": {"on_each_member's_sign": {"agree": 0, "disagree": 0, "too_close_to_tell": 9}, "on_each_pair's_order": {"agree": 0, "disagree": 0, "too_close_to_tell": 36}}, "all methods": {"on_each_member's_sign": {"agree": 0, "disagree": 0, "too_close_to_tell": 9}, "on_each_pair's_order": {"agree": 0, "disagree": 0, "too_close_to_tell": 36}}, "r²SCAN+rVV10 against rev-vdW-DF2": {"on_each_member's_sign": {"agree": 0, "disagree": 0, "too_close_to_tell": 9}, "on_each_pair's_order": {"agree": 0, "disagree": 0, "too_close_to_tell": 36}, "mean_difference": 0.0, "mean_absolute_difference_as_percent_of_the_mean_size": null, "mean_absolute_difference_in_changes_between_members_as_percent_of_their_mean_size": null}, "optB88-vdW against rev-vdW-DF2": {"on_each_member's_sign": {"agree": 0, "disagree": 0, "too_close_to_tell": 9}, "on_each_pair's_order": {"agree": 0, "disagree": 0, "too_close_to_tell": 36}, "mean_difference": 0.0, "mean_absolute_difference_as_percent_of_the_mean_size": null, "mean_absolute_difference_in_changes_between_members_as_percent_of_their_mean_size": null}, "RPBE against rev-vdW-DF2": {"on_each_member's_sign": {"agree": 0, "disagree": 0, "too_close_to_tell": 9}, "on_each_pair's_order": {"agree": 0, "disagree": 0, "too_close_to_tell": 36}, "mean_difference": 0.0, "mean_absolute_difference_as_percent_of_the_mean_size": null, "mean_absolute_difference_in_changes_between_members_as_percent_of_their_mean_size": null}}}]}